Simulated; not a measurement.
{"formula": "Ba6Zn5", "space_group": "Immm", "property": "plasma frequency and Fermi velocity", "method": {"name": "r²SCAN", "program": "The DFT code and BoltzTraP2 26.3.1", "known_error": "In our tests on 28 metals, its plasma frequencies missed the measured ones by 13% in the median and were mostly too high, most of all in the magnets Fe and FeSn, at 1.7 and 2.6 times the measured."}, "notes": ["BoltzTraP2 interpolated the bands from 4232 irreducible k-points. The sums over the Fermi surface are at 300 K, without spin–orbit coupling. The plasma frequency is Drude's, unscreened. All electrons are taken to have one mean free path λ, which isn't calculated. Correlations that make electrons heavier are left out.", "These are the figures of the magnetic order that is given, and can change much with that order."], "caution": "The crystal's structure or ground state is in some doubt; see the notes after the results.", "structure": {"cell": {"a": 5.784, "b": 8.158, "c": 17.288}, "sites": [["Ba", "4g", 0, 0.2438, 0], ["Ba", "8l", 0, 0.2534, 0.3318], ["Zn", "2b", 0, 0.5, 0.5], ["Zn", "4i", 0, 0, 0.1664], ["Zn", "4j", 0.5, 0, 0.3294]], "relaxed_in": "r²SCAN", "starting_structure": "a guess, made by putting other elements into a known structure and scaling its cell"}, "values": {"plasma_frequency_eV": 2.56, "rms_fermi_velocity_1e5_m_per_s": 3.31, "resistivity_times_mean_free_path_1e-16_ohm_m2": 26.9, "lowest_plasma_frequency_eV": 2.3, "highest_plasma_frequency_eV": 2.87, "resistivity_times_mean_free_path_along_best_axis_1e-16_ohm_m2": 21.3, "resistivity_times_mean_free_path_along_worst_axis_1e-16_ohm_m2": 33.5, "spin_polarisation_of_current_percent": 13}, "ground_state": {"method": "r²SCAN", "program": "dft", "energy_above_hull_meV_per_atom": 41, "magnetic_order": "ferromagnetic", "kind_of_order_is_decided_in_this_method": false}, "notes_on_the_results": {"notes": ["The plasma frequency is 2.87 eV along a, 2.50 along b and 2.30 along c, with a root mean square of 2.56.", "The resistivity times λ is 21.3 × 10⁻¹⁶ Ω m² along a, 28.9 along b and 33.5 along c, with a harmonic mean of 26.9.", "The mean plasma frequency is 1.92 eV for the majority spin and 1.70 eV for the minority spin, which add in squares. In these sums the two spins have 0.45 and 0.40 states per eV and atom, with root-mean-square velocities of 3.43 and 3.17 × 10⁵ m/s. With one relaxation time, the current's spin polarisation is 13%, in favour of the majority spin.", "The remaining notes are on the crystal's structure and ground state.", "The magnetic order is undecided, since no order with opposed spins was tried. DFT often gives a metal weak moments that the real one lacks, so this one's may not be real."]}, "run_times": {"this_property": ["r²SCAN single point with band energies, 15 runs (11 atoms, 240 k-points, spin-polarised): from 38 s (bands at 40 k-points) to 2.3 min (bands at 1,058 k-points) on 16 vCPUs (AMD EPYC), summing to 23 min.", "BoltzTraP2, band interpolation and Boltzmann transport, 5 runs (11 atoms): from 3 s (17 bands, 40 irreducible k-points) to 21 s (18 bands, 1,634 irreducible k-points) on 4 vCPUs (AMD EPYC), summing to 38 s.", "BoltzTraP2, band interpolation and Boltzmann transport (11 atoms, 18 bands, 4,232 irreducible k-points): 60 s on 32 vCPUs (AMD EPYC).", "Together these used 6.6 vCPU-hours."]}}